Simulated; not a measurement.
{"formula": "MgIrIn", "space_group": "P4_2/mmc", "property": "orbital make-up of the electronic states", "method": {"name": "r²SCAN, with Löwdin's projections of the states", "program": "our DFT code", "known_error": "In our tests on 61 crystals, our DFT code and VASP agreed within 0.05 eV on a centre and 1 point on a share nine times in ten, but another choice of orbitals often changes a share by 10 to 60% of itself, and typically moves a centre by 0.1 eV, or by 0.3 for an early metal's d and 0.7 for a metal's p."}, "notes": ["Our DFT code projects the states on free atoms' orbitals, made orthogonal by Löwdin's method, and our own script averages over energy, so counts and shares are approximate.", "A shell's centre is the mean energy of the middle 80% of its filled states, over all its element's atoms, and its marks are the means around their 10% and 90% points. Its count includes its share of the bonds, so a formally empty shell has one too.", "Energies are from the Fermi level, and states are counted down to −12 eV, or −17 for In 5s and In 5p. A shell may have gaps between its marks, so its centre is a mean and needn't be a level. Weight in a distant band can pull a mark far out, and the centre too.", "Densities of states are of both spins, and are converged to about 5%, except beside narrow peaks and in dips. Those at the Fermi level are averaged over about 0.1 eV, so beside a steep edge they take in its tail.", "The rest of the states lies in shells that aren't named, such as most elements' outer s, or in no orbital, as between the atoms. Most metals' empty p shells aren't projected on, so their neighbours' counts and shares take in part of that weight.", "These states are calculated without spin–orbit coupling, which would split In 5p and Ir 5d."], "caution": "The crystal's structure or ground state is in some doubt; see the notes after the results.", "structure": {"cell": {"a": 4.55, "c": 5.913}, "sites": [["Mg", "2c", 0, 0.5, 0], ["Ir", "2e", 0, 0, 0.25], ["In", "2d", 0, 0.5, 0.5]], "relaxed_in": "r²SCAN", "starting_structure": "a guess, made by putting other elements into another crystal's structure, and relaxing or resizing it with learned potentials"}, "values": {"filled_shells": {"Ir 5d": {"electrons_per_atom": 8.4, "centre_eV": -2.54, "lower_mark_eV": -4.2, "upper_mark_eV": -0.9}, "In 5s": {"electrons_per_atom": 1.4, "centre_eV": -6.09, "lower_mark_eV": -8.1, "upper_mark_eV": -2.2}, "In 5p": {"electrons_per_atom": 2.4, "centre_eV": -3.13, "lower_mark_eV": -5.9, "upper_mark_eV": -0.7}}, "states_at_the_fermi_level_per_eV_per_atom": 0.3, "mean_states_per_eV_per_atom_in_ranges_from_the_fermi_level": {"−1.5 to 0 eV": 0.52, "−0.3 to 0 eV": 0.33, "0 to 0.3 eV": 0.29, "0 to 1.5 eV": 0.32}, "shares_at_the_fermi_level_percent": {"Ir 5d": 42, "In 5p": 38, "In 5s": 7, "the rest": 14}, "states_at_the_fermi_level_per_eV_per_atom_of_its_element": {"Ir 5d": 0.38, "In 5s": 0.06, "In 5p": 0.34}}, "ground_state": {"method": "r²SCAN", "program": "our DFT code", "energy_above_hull_meV_per_atom": 0, "magnetic_order": "none"}, "notes_on_the_results": {"notes": ["Within 1.5 eV of the Fermi level the density of states, per eV and atom and averaged over about 0.1 eV, is highest (0.87) at −0.95 eV. It stays above half of that from −1.33 to −0.53 eV. Within 1.5 eV of the Fermi level it is lowest (0.25) at +0.70 eV.", "The remaining notes are on the crystal's structure and ground state.", "Learned potentials relaxed some other structures of this formula and put them higher, and DFT didn't calculate them, so one may still be lower."]}, "run_times": {"this_property": ["Our DFT code, r²SCAN single point with density of states (6 atoms, 384 k-points, 2,475-point k-mesh for the density of states): 25 s on 4 vCPUs (AMD EPYC)."]}}